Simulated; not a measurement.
{"title": "Cr dissolved in Ti₃SiC₂", "series": ["Cr in conducting carbides, between the sites", "Cr in conducting carbides, on a metal's site", "Cr in conducting carbides, on a non-metal's site", "Guests in Ti₃SiC₂, between the sites", "Guests in Ti₃SiC₂, on the Si site", "Guests in Ti₃SiC₂, on the Ti site"], "method": "Plane-wave PAW DFT in our DFT code, in a neutral periodic cell of the ideal crystal, of fixed size, at 0 K, with no zero-point energy or spin–orbit coupling. The learned potential PET-OMat-S 1.0 proposed starting structures, and gives none of the values. r²SCAN relaxed them with quicker settings: a 2×2×2 k-mesh, a smearing of 0.2 eV, coarser grids, larger cores for a host's late metals, and plane waves that fade out around 390 eV. r²SCAN's energies are single points at those structures, on a 6×6×4 mesh (interpolated from a coarser one) with that cutoff at 510 eV and a search for lower electronic and magnetic states, and are extrapolated from a smearing of 0.1 eV to none. PBEsol, RPBE and optB86b-vdW gave single points on the coarse mesh, with spin only where r²SCAN has moments and with those structures stretched to each one's own lattice, and take r²SCAN's correction for the mesh.", "definitions": "A solution energy is that of putting one guest atom in the crystal, and is positive where that costs energy. The guest comes from body-centred cubic Cr, begun antiferromagnetic, whose atoms' moments, in μB, are 2.5 in r²SCAN, 0.0 in PBEsol, 1.4 in RPBE and 0.8 in optB86b-vdW. A removed host atom joins its own pure element (hexagonal close-packed Ti; diamond-cubic Si; diamond), so energies for different sites aren't for one equilibrium. A relaxation volume is by how much the defect would swell the crystal at a fixed shape (which the bulk modulus also assumes), from the cell's pressure. The strain energy is roughly what that swelling would take off the solution energy, and hasn't been taken off.", "known_errors": "These solution energies haven't been checked against measurements. In tests, a final mesh 1.6 times as dense moved 9 solution energies by 0.03 eV on average (0.9% of their size, and 0.06 eV at most). Cells of twice the size moved 15 solution energies by 0.05 eV on average (1.4% of their size, and 0.19 eV at most). VASP in our DFT code's place moved 9 solution energies by 0.01 eV on average (0.3% of their size, and 0.03 eV at most).", "host": {"name": "Ti₃SiC₂", "structure": "layered MAX phase", "space_group": "P6_3/mmc (194)", "r²SCAN lattice constants, Å": [3.067, 3.067, 17.681], "r²SCAN bulk modulus, GPa": 193, "supercell": "192 sites, at least 12.27 Å from their images", "formation energy, eV per atom": {"r²SCAN": -0.97, "PBEsol": -0.93, "RPBE": -0.86, "optB86b-vdW": -0.93}, "r²SCAN mean Bader charges, e": {"Ti": 1.63, "Si": -1.05, "C": -1.92}}, "sites": {"on the Ti site": {"solution energy, eV": {"against pure Ti": {"r²SCAN": 1.81, "PBEsol": 1.58, "RPBE": 1.57, "optB86b-vdW": 1.64}}, "agreement": "r²SCAN, PBEsol, RPBE and optB86b-vdW put it from 1.57 to 1.81 eV, a spread of 13% of r²SCAN's value.", "in r²SCAN": {"guest's nearest atoms' distances, Å": {"C": [2.05, 2.05, 2.05], "Si": [2.61, 2.62, 2.62]}, "guest's Bader charge, e": 1.04, "guest's Bader volume, Å³": 9.8, "guest's moment, μB": 1.93, "relaxation volume, Å³": -3.8, "guest's moment in the other methods, μB": {"PBEsol": 0.0, "RPBE": 1.16, "optB86b-vdW": 0.28}, "those distances in the perfect crystal, Å": {"C": [2.09, 2.09, 2.09], "Si": [2.7, 2.7, 2.7]}, "guest's distance from the site, Å": 0.04, "largest move of a host atom, Å": 0.15, "strain energy of the fixed cell, eV": 0.0, "atoms around the guest (x y z from it, Å)": "C -1.52 0.88 1.05; C 0.00 -1.75 1.05; C 1.52 0.88 1.05; Si 1.40 -0.81 -2.05; Si 0.01 1.63 -2.05; Si -1.41 -0.82 -2.05; Ti -1.53 -0.88 2.34; Ti 0.00 1.76 2.34; Ti 1.53 -0.88 2.34; Ti 1.53 -2.64 -0.06; Ti 3.05 0.00 -0.06; Ti -1.53 -2.64 -0.06; Ti 1.52 2.64 -0.06; Ti -3.05 0.00 -0.06; Ti -1.52 2.64 -0.06", "each Wyckoff site's energy over the lowest, with the quicker settings, eV": [["2a", 0.57], ["4f", 0.0]]}}, "on the Si site": {"solution energy, eV": {"against pure Si": {"r²SCAN": 1.76, "PBEsol": 2.47, "RPBE": 1.9, "optB86b-vdW": 2.22}}, "agreement": "r²SCAN, PBEsol, RPBE and optB86b-vdW put it from 1.76 to 2.47 eV, a spread of 40% of r²SCAN's value.", "in r²SCAN": {"guest's nearest atoms' distances, Å": {"Ti": [2.76, 2.76, 2.76, 2.76, 2.76, 2.77], "Si": [2.82, 2.83, 2.83, 2.83, 2.83, 2.84]}, "guest's Bader charge, e": -0.14, "guest's Bader volume, Å³": 15.7, "guest's moment, μB": 3.11, "relaxation volume, Å³": 5.2, "guest's moment in the other methods, μB": {"PBEsol": 1.76, "RPBE": 2.55, "optB86b-vdW": 2.03}, "those distances in the perfect crystal, Å": {"Ti": [2.7, 2.7, 2.7, 2.7, 2.7, 2.7], "Si": [3.07, 3.07, 3.07, 3.07, 3.07, 3.07]}, "guest's distance from the site, Å": 0.01, "largest move of a host atom, Å": 0.24, "strain energy of the fixed cell, eV": 0.01, "atoms around the guest (x y z from it, Å)": "Ti -1.51 0.87 -2.14; Ti -1.51 0.87 2.14; Ti 1.52 0.87 2.13; Ti 1.52 0.87 -2.13; Ti 0.01 -1.76 -2.13; Ti 0.01 -1.76 2.13; Si 1.42 2.44 0.00; Si -1.42 2.45 0.00; Si -2.83 0.00 0.00; Si -1.41 -2.45 0.00; Si 2.83 -0.01 0.00; Si 1.42 -2.45 0.00"}}, "added, as an interstitial": {"solution energy, eV": {"r²SCAN": 2.02, "PBEsol": 2.01, "RPBE": 1.88, "optB86b-vdW": 2.02}, "agreement": "r²SCAN, PBEsol, RPBE and optB86b-vdW put it from 1.88 to 2.02 eV, a spread of 7% of r²SCAN's value.", "in r²SCAN": {"form": "The guest lies off the sites, 0.96 Å from the nearest. Empty or shared site: Si (1.0 Å from the guest). An atom of Si lies off the sites, 2.24 Å from the guest.", "guest's nearest atoms' distances, Å": {"Si": [2.24, 2.34, 2.46, 2.66], "Ti": [2.52, 2.52, 2.67, 2.67]}, "guest's Bader charge, e": -0.25, "guest's Bader volume, Å³": 14.1, "guest's moment, μB": 0.92, "relaxation volume, Å³": 10.8, "atoms around the guest (x y z from it, Å)": "Si 2.19 -0.47 0.00; Si -2.31 0.40 0.00; Si -0.68 -2.36 0.00; Ti -0.65 1.19 -2.12; Ti -0.65 1.19 2.12; Si -0.41 2.63 0.00; Ti 0.89 -1.46 2.05; Ti 0.89 -1.46 -2.05; Ti -2.15 -1.43 2.03; Ti -2.15 -1.43 -2.03; C -0.62 -0.59 -3.20; C -0.62 -0.59 3.20; Ti 2.43 1.20 2.01; Ti 2.43 1.20 -2.01", "strain energy of the fixed cell, eV": 0.03}}}, "run_times": ["r²SCAN relaxation of the perfect supercell, in our DFT code (192 atoms): 189 s on 16 vCPUs (AMD EPYC).", "r²SCAN single points at the full cutoff, on the fine mesh with a search for lower electronic states, and on the coarse mesh, in our DFT code (192 atoms): 57 s on one H200.", "single points in PBEsol, RPBE, optB86b-vdW, in our DFT code (192 atoms): 591 s on 8 vCPUs (AMD EPYC).", "relaxations of a reference crystal or molecule in each functional, in our DFT code, 10 runs (2 to 12 atoms): 5 to 91 s each on 8 vCPUs (AMD EPYC).", "a search for single sites' forms with the learned potential PET-OMat-S 1.0, which only proposes structures, 2 runs (192 atoms): 106 to 163 s each on 4 vCPUs (AMD EPYC).", "r²SCAN relaxations of one site, in our DFT code, 2 runs (192 atoms): 939 to 1,525 s each on 8 vCPUs (AMD EPYC 9755).", "r²SCAN single points at the full cutoff, on the fine mesh with a search for lower electronic states, and on the coarse mesh, in our DFT code, 5 runs (192 to 193 atoms): 49 to 67 s each on one H100.", "single points in PBEsol, RPBE, optB86b-vdW, in our DFT code, 3 runs (192 to 193 atoms): 55 to 100 s each on one H100.", "a search for forms and paths with the learned potential PET-OMat-S 1.0, which only proposes structures (193 atoms): 1,248 s on 8 vCPUs (Intel Xeon).", "a stretch of the search for the lowest path, which is many r²SCAN relaxations and elastic bands, in our DFT code, 2 runs (193 atoms): 1 to 2,917 s each on one H100."]}